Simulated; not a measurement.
{"material": "P6₃mc BeO(10-10) on Pnma Sr₂Ge(001)", "family": "junctions of semiconductors and insulators", "design": {"substrate": "Sr2Ge", "film": "BeO", "fit": 1}, "method": "One abrupt interface between two stoichiometric slabs in vacuum, at 0 K, with the film strained to the substrate. Indices are on the axes of each space group's standard setting. Each crystal was relaxed beforehand in r²SCAN+rVV10 in VASP. The learned potential PET-MAD ranked its faces and endings, and with D3 chose the arrangement, and but for magnetic metals and some other magnets set the film's thinning and inner displacements and each slab's far face, which DFT holds as they are. r²SCAN+rVV10 in our DFT code (PAW, 480 eV, dipole correction) relaxed up to 6 Å on each side of the interface, and the same atoms of each slab alone, for up to three pairs of endings. The values are those of the pair with the highest work of separation less the cost of its two cuts, which is the potential's less what the bare slabs gain in DFT. Band edges are those of the unstrained bulk crystals in HSE06, plus any spin–orbit shift from r²SCAN in VASP, lined up by the atoms' potentials in each slab's middle, and followed to the interface along any field there.", "check_against_measurements": {"summary": "The valence offsets were compared with published measurements on 103 pairs, whatever face was measured, and the conduction offsets on 40, many of them derived from measured gaps. They were 0.91 and 0.93 eV off (root mean square). Half of the valence offsets were within 0.38 eV, but 19 missed by over 1 eV, and the worst by 3.9 eV. Sorted afterwards, those with a face that is said to be made neutral by a partly filled plane, or with a warning of a field, did no better than predicting no change, and those with a gap of over 6 eV were about 1.2 eV off. The work and the dipole are unchecked. About a fifth of the library was added after this comparison: most of its magnets, ordered alloys and semimetals, every crystal of over 24 atoms, and those with Pr, Nd or a noble gas.", "properties": {"valence offset": {"bar": "missed, with a mean error in a change of 0.92 eV, against a bar of 0.35 and 1.76 for predicting no change", "least_change_taken_as_resolved": "0.95 eV"}, "conduction offset": {"bar": "missed, with a mean error in a change of 0.70 eV, against a bar of 0.35 and 1.42 for predicting no change", "least_change_taken_as_resolved": "0.95 eV"}}}, "warnings": ["Nothing tests how far the two crystals would react in time, or whether this interface could be grown. Other faces, endings or oxygen contents can give very different values."], "substrate": {"formula": "Sr2Ge", "space_group": "Pnma", "lattice_lengths_A": [8.11, 5.14, 9.569], "face": "(001)", "cells_in_the_ending": 1, "outer_planes_before_relaxing": "Sr, SrGe at 0.8 Å, SrGe at 2.5 Å", "on_the_relaxed_bare_face": "each element's outermost atom lies at a depth of 0.0 Å for Sr and 0.8 Å for Ge", "hse06_gap_eV": 0.78, "r2scan_rvv10_gap_without_spin_orbit_coupling_eV": 0.64, "spin_orbit_coupling_included": true, "bare_ionisation_energy_eV": 2.68, "bare_electron_affinity_eV": 1.89}, "film": {"formula": "BeO", "space_group": "P6_3mc", "lattice_lengths_A": [2.689, 2.689, 4.366], "face": "(10-10)", "cells_in_the_ending": 1, "outer_planes_before_relaxing": "BeO, BeO at 0.8 Å, BeO at 2.3 Å", "on_the_relaxed_bare_face": "each element's outermost atom lies at a depth of 0.0 Å for O and 0.2 Å for Be", "note": "The lattice lengths are the unstrained crystal's, and the bare levels the strained film's.", "hse06_gap_eV": 9.59, "r2scan_rvv10_gap_without_spin_orbit_coupling_eV": 8.51, "spin_orbit_coupling_included": false, "bare_ionisation_energy_eV": 8.49, "bare_electron_affinity_eV": -1.1}, "fit": "7 cells of BeO(10-10) on 2 of Sr₂Ge(001), with [1-21-3] along [010], in 83.4 Å² and 256 atoms; the film is strained by +2.0% and −0.6% in the plane and −0.4% along its normal", "values": {"valence_offset_eV": -5.26, "conduction_offset_eV": 3.55, "work_of_separation_J_per_m2": 0.97, "shortest_distance_across_A": 2.41, "interface_dipole_eV": 0.56, "alignment": "straddling (type I), with the lower conduction edge in Sr₂Ge and the higher valence edge in Sr₂Ge"}, "standard_errors": {}, "definitions": {"valence_offset_eV": "The film's valence edge less the substrate's.", "conduction_offset_eV": "The film's conduction edge less the substrate's.", "work_of_separation_J_per_m2": "The energy to part the interface into two relaxed slabs, with the film still strained.", "shortest_distance_across_A": "The shortest distance between an atom of the substrate and one of the film.", "interface_dipole_eV": "How far joining raises the film's levels against the substrate's, from where a common vacuum level puts them."}, "search": ["the learned potential PET-MAD, with D3's dispersion, relaxed 32 placings, and has a work of separation of 1.27 J/m² for this one", "Sr₂Ge ends, before relaxing and in one cell of its face, in Sr, SrGe at 0.8 Å, SrGe at 2.5 Å", "BeO ends, before relaxing and in one cell of its face, in BeO, BeO at 0.8 Å, BeO at 2.3 Å"], "other_endings": [], "bonding": "shortest distance across 2.41 Å (O–Sr, the film's atom first); contacts within 1.17 times their covalent radii and 0.7 Å of both atoms' shortest: O–Sr 8.4 per nm² at 2.41–3.03 Å, Be–Sr 3.6 per nm² at 2.82–3.18 Å", "structure": {"cell_A": [[5.14, 0.0, 0.0], [0.0, 16.221, 0.0], [0.0, 0.0, 51.84]], "symbols": "Sr Ge Sr Sr Ge Sr Sr Ge Sr Sr Ge Sr Sr Ge Sr Sr Ge Sr Sr Ge Sr Sr Ge Sr Sr Ge Sr Sr Ge Sr Sr Ge Sr Sr Ge Sr Sr Ge Sr Sr Ge Sr Sr Ge Sr Sr Ge Sr Sr Ge Sr Sr Ge Sr Sr Ge Sr Sr Ge Sr Be O Be O Be O Be O Be O Be O Be O Be O Be O Be O Be O Be O Be O Be O Be O Be O Be O Be O Be O Be O Be O Be O Be O Be O Be O Be O Be O Be O Be O Be O Be O Be O Be O Be O Be O Be O Be O Be O Be O Be O Be O Be O Be O Be O Be O Be O Be O Be O Be O Be O Be O Be O Be O Be O Be O Be O Be O Be O Be O Be O Be O Be O Be O Be O Be O Be O Be O Be O Be O Be O Be O Be O Be O Be O Be O Be O Be O Be O Be O Be O Be O Be O Be O Be O Be O Be O Be O Be O Be O Be O Be O Be O Be O Be O Be O Be O Be O Be O", "substrate_atoms": 60, "positions_from_the_learned_potential_A": [[3.86, 3.68, 6.54], [1.28, 2.04, 7.33], [1.28, 7.03, 7.18], [3.85, 1.11, 8.94], [3.85, 6.03, 8.97], [1.28, 3.96, 9.78], [1.29, 7.96, 11.22], [3.86, 2.06, 11.93], [3.86, 5.29, 12.15], [1.29, 2.82, 13.65], [1.29, 6.05, 13.87], [3.86, 0.15, 14.58], [3.86, 4.21, 16.01], [1.29, 2.0, 16.71], [1.29, 6.88, 16.93], [3.86, 1.23, 18.44], [3.86, 6.11, 18.66], [1.29, 3.9, 19.36], [1.29, 7.96, 20.79], [3.86, 2.06, 21.5], [3.86, 5.29, 21.72], [1.29, 2.82, 23.22], [1.29, 6.05, 23.44], [3.86, 0.11, 24.21], [3.89, 4.1, 25.58], [1.31, 1.98, 26.29], [1.3, 6.96, 26.49], [3.94, 1.03, 28.23], [3.82, 6.0, 28.03], [1.46, 4.2, 28.7], [3.86, 11.79, 6.54], [1.28, 10.15, 7.33], [1.28, 15.14, 7.18], [3.85, 9.22, 8.94], [3.85, 14.14, 8.97], [1.28, 12.07, 9.78], [1.29, 16.07, 11.22], [3.86, 10.17, 11.93], [3.86, 13.4, 12.15], [1.29, 10.93, 13.65], [1.29, 14.16, 13.87], [3.86, 8.26, 14.58], [3.86, 12.32, 16.01], [1.29, 10.11, 16.71], [1.29, 14.99, 16.93], [3.86, 9.34, 18.44], [3.86, 14.22, 18.66], [1.29, 12.01, 19.36], [1.29, 16.07, 20.79], [3.86, 10.17, 21.5], [3.86, 13.4, 21.72], [1.29, 10.93, 23.22], [1.29, 14.16, 23.44], [3.86, 8.22, 24.26], [3.86, 12.14, 25.59], [1.29, 10.08, 26.32], [1.28, 15.09, 26.43], [3.98, 9.07, 28.45], [3.81, 14.12, 27.96], [1.31, 12.42, 28.57], [0.17, 6.49, 45.09], [4.06, 5.7, 45.3], [2.87, 6.57, 44.69], [1.47, 5.69, 44.63], [4.68, 7.71, 43.01], [3.3, 6.84, 43.03], [3.6, 5.41, 42.29], [2.2, 4.53, 42.29], [0.28, 6.56, 40.74], [4.03, 5.68, 40.73], [2.85, 6.56, 39.96], [1.46, 5.68, 39.97], [4.69, 7.72, 38.42], [3.3, 6.84, 38.41], [3.59, 5.4, 37.65], [2.2, 4.53, 37.65], [0.28, 6.56, 36.1], [4.03, 5.68, 36.09], [2.85, 6.56, 35.33], [1.46, 5.68, 35.34], [4.7, 7.71, 33.8], [3.31, 6.85, 33.76], [2.12, 7.68, 33.03], [0.73, 6.85, 33.01], [0.3, 6.56, 31.38], [4.03, 5.69, 31.45], [2.83, 6.47, 30.61], [1.49, 5.66, 30.75], [1.64, 4.17, 45.09], [0.39, 3.38, 45.3], [4.34, 4.25, 44.69], [2.94, 3.37, 44.63], [1.01, 5.39, 43.01], [4.77, 4.53, 43.03], [5.07, 3.09, 42.29], [3.67, 2.21, 42.29], [1.75, 4.24, 40.74], [0.36, 3.37, 40.73], [4.32, 4.24, 39.96], [2.93, 3.37, 39.97], [1.02, 5.4, 38.42], [4.77, 4.52, 38.41], [5.06, 3.08, 37.65], [3.67, 2.21, 37.65], [1.75, 4.24, 36.1], [0.36, 3.37, 36.09], [4.32, 4.24, 35.33], [2.93, 3.37, 35.34], [1.02, 5.42, 33.8], [4.77, 4.53, 33.75], [3.58, 5.42, 33.04], [2.21, 4.52, 33.05], [1.77, 4.29, 31.52], [0.35, 3.38, 31.38], [4.19, 4.23, 30.9], [2.92, 3.37, 30.72], [3.11, 1.86, 45.09], [1.85, 1.06, 45.3], [0.67, 1.93, 44.69], [4.41, 1.05, 44.63], [2.48, 3.08, 43.01], [1.1, 2.21, 43.03], [1.4, 0.77, 42.29], [5.14, 16.11, 42.29], [3.22, 1.92, 40.74], [1.83, 1.05, 40.73], [0.65, 1.92, 39.96], [4.4, 1.05, 39.97], [2.49, 3.08, 38.42], [1.1, 2.21, 38.41], [1.38, 0.77, 37.65], [5.13, 16.11, 37.65], [3.22, 1.92, 36.1], [1.83, 1.05, 36.09], [0.65, 1.92, 35.33], [4.4, 1.05, 35.34], [2.49, 3.1, 33.81], [1.1, 2.21, 33.74], [5.03, 3.1, 33.09], [3.67, 2.21, 33.01], [3.22, 1.95, 31.44], [1.84, 1.05, 31.41], [0.53, 1.84, 31.07], [4.42, 1.08, 30.7], [0.91, 13.44, 45.09], [4.79, 12.65, 45.3], [3.61, 13.52, 44.69], [2.2, 12.64, 44.63], [0.27, 14.66, 43.01], [4.04, 13.8, 43.03], [4.33, 12.36, 42.29], [2.94, 11.48, 42.29], [1.02, 13.51, 40.74], [4.77, 12.64, 40.73], [3.59, 13.51, 39.96], [2.2, 12.64, 39.97], [0.28, 14.67, 38.42], [4.03, 13.79, 38.41], [4.32, 12.35, 37.65], [2.93, 11.48, 37.65], [1.02, 13.51, 36.1], [4.77, 12.64, 36.09], [3.59, 13.51, 35.33], [2.2, 12.64, 35.34], [0.29, 14.68, 33.8], [4.04, 13.8, 33.76], [2.86, 14.65, 33.04], [1.47, 13.79, 33.04], [1.04, 13.53, 31.47], [4.78, 12.64, 31.38], [3.54, 13.53, 30.62], [2.23, 12.65, 30.77], [4.58, 15.76, 45.09], [3.32, 14.97, 45.3], [2.14, 15.84, 44.69], [0.73, 14.96, 44.63], [3.95, 0.76, 43.01], [2.57, 16.11, 43.03], [2.86, 14.68, 42.29], [1.47, 13.79, 42.29], [4.69, 15.83, 40.74], [3.3, 14.95, 40.73], [2.12, 15.83, 39.96], [0.73, 14.95, 39.97], [3.95, 0.77, 38.42], [2.57, 16.11, 38.41], [2.85, 14.67, 37.65], [1.46, 13.79, 37.65], [4.69, 15.83, 36.1], [3.3, 14.95, 36.09], [2.12, 15.83, 35.33], [0.73, 14.95, 35.34], [3.96, 0.76, 33.8], [2.57, 16.11, 33.75], [1.37, 0.75, 33.09], [5.14, 16.13, 33.02], [4.7, 15.8, 31.41], [3.31, 14.96, 31.43], [2.02, 15.73, 30.99], [0.76, 14.96, 30.79], [2.38, 11.12, 45.09], [1.12, 10.33, 45.3], [5.07, 11.2, 44.69], [3.67, 10.32, 44.63], [1.74, 12.35, 43.01], [0.37, 11.48, 43.03], [0.66, 10.04, 42.29], [4.4, 9.16, 42.29], [2.49, 11.19, 40.74], [1.1, 10.32, 40.73], [5.06, 11.19, 39.96], [3.67, 10.32, 39.97], [1.75, 12.35, 38.42], [0.36, 11.48, 38.41], [0.65, 10.03, 37.65], [4.4, 9.16, 37.65], [2.49, 11.19, 36.1], [1.1, 10.32, 36.09], [5.06, 11.19, 35.33], [3.67, 10.32, 35.34], [1.76, 12.36, 33.8], [0.37, 11.48, 33.74], [4.3, 12.38, 33.05], [2.95, 11.47, 33.02], [2.52, 11.23, 31.45], [1.11, 10.33, 31.41], [4.93, 11.12, 31.09], [3.7, 10.31, 30.7], [3.84, 8.81, 45.09], [2.59, 8.01, 45.3], [1.4, 8.89, 44.69], [5.14, 8.0, 44.63], [3.21, 10.03, 43.01], [1.84, 9.16, 43.03], [2.13, 7.72, 42.29], [0.73, 6.84, 42.29], [3.95, 8.88, 40.74], [2.57, 8.0, 40.73], [1.38, 8.88, 39.96], [5.13, 8.0, 39.97], [3.22, 10.03, 38.42], [1.83, 9.16, 38.41], [2.12, 7.72, 37.65], [0.73, 6.84, 37.65], [3.95, 8.88, 36.1], [2.57, 8.0, 36.09], [1.38, 8.88, 35.33], [5.13, 8.0, 35.34], [3.23, 10.04, 33.8], [1.84, 9.15, 33.74], [0.65, 10.03, 33.1], [4.41, 9.17, 33.02], [3.96, 8.86, 31.46], [2.58, 7.99, 31.36], [1.28, 8.8, 31.03], [0.01, 8.05, 30.72]], "relaxed_positions_A": [[3.86, 3.68, 6.54], [1.28, 2.04, 7.33], [1.28, 7.03, 7.18], [3.85, 1.11, 8.94], [3.85, 6.03, 8.97], [1.28, 3.96, 9.78], [1.29, 7.96, 11.22], [3.86, 2.06, 11.93], [3.86, 5.29, 12.15], [1.29, 2.82, 13.65], [1.29, 6.05, 13.87], [3.86, 0.15, 14.58], [3.86, 4.21, 16.01], [1.29, 2.0, 16.71], [1.29, 6.88, 16.93], [3.86, 1.23, 18.44], [3.86, 6.11, 18.66], [1.29, 3.9, 19.36], [1.29, 7.96, 20.79], [3.86, 2.06, 21.5], [3.86, 5.29, 21.72], [1.29, 2.82, 23.22], [1.29, 6.05, 23.44], [3.85, 0.13, 24.12], [3.89, 4.12, 25.56], [1.32, 2.03, 26.3], [1.34, 6.91, 26.49], [3.92, 1.13, 28.18], [3.9, 5.9, 28.18], [1.47, 4.21, 28.66], [3.86, 11.79, 6.54], [1.28, 10.15, 7.33], [1.28, 15.14, 7.18], [3.85, 9.22, 8.94], [3.85, 14.14, 8.97], [1.28, 12.07, 9.78], [1.29, 16.07, 11.22], [3.86, 10.17, 11.93], [3.86, 13.4, 12.15], [1.29, 10.93, 13.65], [1.29, 14.16, 13.87], [3.86, 8.26, 14.58], [3.86, 12.32, 16.01], [1.29, 10.11, 16.71], [1.29, 14.99, 16.93], [3.86, 9.34, 18.44], [3.86, 14.22, 18.66], [1.29, 12.01, 19.36], [1.29, 16.07, 20.79], [3.86, 10.17, 21.5], [3.86, 13.4, 21.72], [1.29, 10.93, 23.22], [1.29, 14.16, 23.44], [3.87, 8.24, 24.17], [3.85, 12.19, 25.58], [1.34, 10.03, 26.36], [1.27, 15.14, 26.43], [4.01, 9.07, 28.37], [3.8, 14.15, 28.04], [1.32, 12.44, 28.52], [0.16, 6.51, 45.06], [4.05, 5.71, 45.28], [2.86, 6.58, 44.66], [1.46, 5.7, 44.6], [4.67, 7.73, 42.98], [3.29, 6.86, 43.0], [3.59, 5.42, 42.26], [2.19, 4.54, 42.27], [0.27, 6.57, 40.71], [4.02, 5.7, 40.7], [2.84, 6.57, 39.94], [1.45, 5.7, 39.95], [4.68, 7.73, 38.39], [3.29, 6.86, 38.38], [3.58, 5.42, 37.62], [2.19, 4.54, 37.63], [0.27, 6.57, 36.07], [4.02, 5.7, 36.06], [2.84, 6.57, 35.3], [1.45, 5.7, 35.31], [4.69, 7.73, 33.74], [3.29, 6.86, 33.74], [2.11, 7.7, 32.97], [0.72, 6.86, 32.99], [0.27, 6.57, 31.31], [4.01, 5.7, 31.44], [2.82, 6.47, 30.56], [1.47, 5.68, 30.74], [1.63, 4.19, 45.06], [0.37, 3.4, 45.28], [4.33, 4.27, 44.66], [2.93, 3.39, 44.6], [1.0, 5.41, 42.98], [4.76, 4.54, 43.0], [5.06, 3.11, 42.26], [3.66, 2.22, 42.27], [1.74, 4.26, 40.71], [0.35, 3.38, 40.7], [4.31, 4.26, 39.94], [2.92, 3.38, 39.95], [1.01, 5.42, 38.39], [4.76, 4.54, 38.38], [5.04, 3.1, 37.62], [3.65, 2.22, 37.63], [1.74, 4.26, 36.07], [0.35, 3.38, 36.06], [4.31, 4.26, 35.3], [2.92, 3.38, 35.31], [1.0, 5.44, 33.75], [4.75, 4.54, 33.74], [3.57, 5.43, 32.98], [2.18, 4.54, 33.02], [1.75, 4.29, 31.47], [0.33, 3.39, 31.35], [4.17, 4.29, 30.69], [2.88, 3.39, 30.7], [3.1, 1.87, 45.06], [1.84, 1.08, 45.28], [0.66, 1.95, 44.66], [4.39, 1.07, 44.6], [2.47, 3.09, 42.98], [1.09, 2.23, 43.0], [1.38, 0.79, 42.26], [5.13, 16.13, 42.27], [3.21, 1.94, 40.71], [1.82, 1.07, 40.7], [0.64, 1.94, 39.94], [4.39, 1.07, 39.95], [2.47, 3.1, 38.39], [1.09, 2.22, 38.38], [1.37, 0.78, 37.62], [5.12, 16.13, 37.63], [3.21, 1.94, 36.07], [1.82, 1.07, 36.06], [0.64, 1.94, 35.3], [4.39, 1.07, 35.31], [2.48, 3.11, 33.75], [1.08, 2.23, 33.73], [5.02, 3.12, 33.0], [3.65, 2.23, 32.99], [3.21, 1.97, 31.38], [1.83, 1.06, 31.39], [0.54, 1.87, 30.95], [4.4, 1.09, 30.68], [0.9, 13.46, 45.06], [4.78, 12.66, 45.28], [3.59, 13.54, 44.66], [2.19, 12.65, 44.6], [0.26, 14.68, 42.98], [4.03, 13.81, 43.0], [4.32, 12.38, 42.26], [2.92, 11.49, 42.27], [1.01, 13.53, 40.71], [4.76, 12.65, 40.7], [3.58, 13.53, 39.94], [2.19, 12.65, 39.95], [0.27, 14.68, 38.39], [4.02, 13.81, 38.38], [4.31, 12.37, 37.62], [2.92, 11.49, 37.63], [1.01, 13.53, 36.07], [4.76, 12.65, 36.06], [3.58, 13.53, 35.3], [2.19, 12.65, 35.31], [0.28, 14.7, 33.75], [4.03, 13.81, 33.75], [2.85, 14.67, 32.98], [1.46, 13.81, 33.02], [1.03, 13.54, 31.42], [4.76, 12.65, 31.39], [3.52, 13.55, 30.53], [2.21, 12.66, 30.75], [4.57, 15.78, 45.06], [3.31, 14.98, 45.28], [2.13, 15.85, 44.66], [0.72, 14.97, 44.6], [3.94, 0.78, 42.98], [2.56, 16.13, 43.0], [2.85, 14.69, 42.26], [1.46, 13.81, 42.27], [4.68, 15.84, 40.71], [3.29, 14.97, 40.7], [2.11, 15.84, 39.94], [0.72, 14.97, 39.95], [3.94, 0.78, 38.39], [2.55, 16.13, 38.38], [2.84, 14.68, 37.62], [1.45, 13.81, 37.63], [4.68, 15.84, 36.07], [3.29, 14.97, 36.06], [2.11, 15.84, 35.3], [0.72, 14.97, 35.31], [3.95, 0.78, 33.74], [2.55, 16.13, 33.74], [1.37, 0.77, 33.02], [5.12, 16.14, 33.0], [4.69, 15.82, 31.35], [3.3, 14.97, 31.42], [2.03, 15.75, 30.88], [0.76, 14.97, 30.78], [2.37, 11.14, 45.06], [1.11, 10.35, 45.28], [5.06, 11.22, 44.66], [3.66, 10.34, 44.6], [1.73, 12.36, 42.98], [0.36, 11.5, 43.0], [0.65, 10.06, 42.26], [4.39, 9.18, 42.27], [2.47, 11.21, 40.71], [1.09, 10.33, 40.7], [5.04, 11.21, 39.94], [3.65, 10.33, 39.95], [1.74, 12.37, 38.39], [0.35, 11.49, 38.38], [0.64, 10.05, 37.62], [4.39, 9.18, 37.63], [2.47, 11.21, 36.07], [1.09, 10.33, 36.06], [5.04, 11.21, 35.3], [3.65, 10.33, 35.31], [1.75, 12.38, 33.75], [0.35, 11.49, 33.74], [4.3, 12.4, 32.99], [2.93, 11.49, 33.0], [2.5, 11.24, 31.39], [1.09, 10.34, 31.4], [4.92, 11.15, 31.0], [3.68, 10.33, 30.69], [3.83, 8.82, 45.06], [2.58, 8.03, 45.28], [1.39, 8.9, 44.66], [5.13, 8.02, 44.6], [3.2, 10.04, 42.98], [1.82, 9.18, 43.0], [2.12, 7.74, 42.26], [0.72, 6.86, 42.27], [3.94, 8.89, 40.71], [2.55, 8.02, 40.7], [1.37, 8.89, 39.94], [5.12, 8.02, 39.95], [3.21, 10.05, 38.39], [1.82, 9.18, 38.38], [2.11, 7.73, 37.62], [0.72, 6.86, 37.63], [3.94, 8.89, 36.07], [2.55, 8.02, 36.06], [1.37, 8.89, 35.3], [5.12, 8.02, 35.31], [3.22, 10.06, 33.75], [1.83, 9.17, 33.73], [0.64, 10.04, 33.04], [4.39, 9.18, 33.0], [3.95, 8.88, 31.41], [2.56, 8.01, 31.35], [1.29, 8.83, 30.92], [0.0, 8.07, 30.71]], "largest_force_eV_per_A": 0.051}, "run_times": ["structure search with the learned potential PET-MAD and D3 (256 atoms): 909 s on 16 vCPUs (AMD EPYC).", "r²SCAN+rVV10 potentials and edges of a bulk crystal in our DFT code, 2 runs (4 to 12 atoms): 3 to 7 s each on 16 vCPUs (AMD EPYC).", "HSE06 band edges of a bulk crystal in our DFT code, 2 runs (4 to 12 atoms): 4 to 15 s each on 16 vCPUs (AMD EPYC, Intel Xeon).", "r²SCAN+rVV10 relaxation of a slab in our DFT code (256 atoms): 3,844 s on 16 vCPUs (Intel Xeon).", "r²SCAN+rVV10 relaxation of a slab in our DFT code, 3 runs (60 to 256 atoms): 82 to 1,200 s each on 16 vCPUs (AMD EPYC, Intel Xeon).", "r²SCAN+rVV10 single point of a slab in our DFT code, 3 runs (60 to 256 atoms): 55 to 251 s each on 16 vCPUs (Intel Xeon)."]}